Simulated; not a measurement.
{"formula": "Sc2Ni3IrGe4", "space_group": "P-4m2", "property": "orbital make-up of the electronic states", "method": {"name": "r²SCAN, with Löwdin's projections of the states", "program": "our DFT code", "known_error": "In our tests on 61 crystals, our DFT code and VASP agreed within 0.05 eV on a centre and 1 point on a share nine times in ten, but another choice of orbitals often changes a share by 10 to 60% of itself, and typically moves a centre by 0.1 eV, or by 0.3 for an early metal's d and 0.7 for a metal's p."}, "notes": ["Our DFT code projects the states on free atoms' orbitals, made orthogonal by Löwdin's method, and our own script averages over energy, so counts and shares are approximate.", "A shell's centre is the mean energy of the middle 80% of its filled states, over all its element's atoms, and its marks are the means around their 10% and 90% points. Its count includes its share of the bonds, so a formally empty shell has one too.", "Energies are from the Fermi level, and states are counted down to −12 eV, or −17 for Sc 3d, Ge 4s and Ge 4p. A shell may have gaps between its marks, so its centre is a mean and needn't be a level. Weight in a distant band can pull a mark far out, and the centre too.", "Densities of states are of both spins, and are converged to about 5%, except beside narrow peaks and in dips. Those at the Fermi level are averaged over about 0.1 eV, so beside a steep edge they take in its tail.", "The rest of the states lies in shells that aren't named, such as most elements' outer s, or in no orbital, as between the atoms. Most metals' empty p shells aren't projected on, so their neighbours' counts and shares take in part of that weight.", "The d shell of Sc is wide enough to take in part of the neighbours' states, so its weight in the filled states and at the Fermi level can be too high.", "These states are calculated without spin–orbit coupling, which would split Ir 5d."], "values": {"filled_shells": {"Sc 3d": {"electrons_per_atom": 1.9, "centre_eV": -2.25, "lower_mark_eV": -6.7, "upper_mark_eV": -0.3}, "Ni 3d": {"electrons_per_atom": 8.9, "centre_eV": -2.46, "lower_mark_eV": -4.1, "upper_mark_eV": -1.3}, "Ir 5d": {"electrons_per_atom": 8.1, "centre_eV": -3.47, "lower_mark_eV": -5.8, "upper_mark_eV": -1.3}, "Ge 4s": {"electrons_per_atom": 1.4, "centre_eV": -9.65, "lower_mark_eV": -11.9, "upper_mark_eV": -4.5}, "Ge 4p": {"electrons_per_atom": 3.1, "centre_eV": -4.13, "lower_mark_eV": -7.5, "upper_mark_eV": -1.1}}, "states_at_the_fermi_level_per_eV_per_atom": 0.42, "mean_states_per_eV_per_atom_in_ranges_from_the_fermi_level": {"−1.5 to 0 eV": 0.57, "−0.3 to 0 eV": 0.41, "0 to 0.3 eV": 0.47, "0 to 1.5 eV": 0.47}, "shares_at_the_fermi_level_percent": {"Sc 3d": 34, "Ni 3d": 25, "Ge 4p": 22, "Ir 5d": 11, "Ge 4s": 2, "the rest": 7}, "states_at_the_fermi_level_per_eV_per_atom_of_its_element": {"Sc 3d": 0.7, "Ni 3d": 0.34, "Ir 5d": 0.45, "Ge 4s": 0.022, "Ge 4p": 0.23}}, "structure": {"cell": {"a": 3.897, "c": 9.983}, "sites": [["Sc", "2g", 0, 0.5, 0.2539], ["Ni", "1a", 0, 0, 0], ["Ni", "2g", 0, 0.5, 0.6299], ["Ir", "1b", 0.5, 0.5, 0], ["Ge", "1c", 0.5, 0.5, 0.5], ["Ge", "1d", 0, 0, 0.5], ["Ge", "2g", 0, 0.5, 0.8552]], "relaxed_in": "r²SCAN", "starting_structure": "a guess, made by putting other elements into a known structure and scaling its cell"}, "ground_state": {"method": "r²SCAN", "program": "our DFT code", "energy_above_hull_meV_per_atom": 55, "magnetic_order": "none"}, "notes_on_the_results": {"notes": ["Within 1.5 eV of the Fermi level the density of states, per eV and atom and averaged over about 0.1 eV, is highest (0.95) at the lower end of that range. Within 1.5 eV of the Fermi level it is lowest (0.24) at the upper end of that range."]}, "run_times": {"this_property": ["Our DFT code, r²SCAN single point with density of states (10 atoms, 324 k-points, 2,023-point k-mesh for the density of states): 33 s on 16 vCPUs (AMD EPYC)."]}}